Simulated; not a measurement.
{"property": "formation energy and charge levels of a defect in a 2D semiconductor or insulator", "host": "monolayer HfS₂ (1T)", "formula": "HfS2", "defect": "an interstitial of Ni inside the layer", "symbol": "Ni_i", "series": ["Interstitials in monolayer HfS₂, with what is put in changing", "Monolayers with Ni as an interstitial, with the host changing"], "method": "Plane-wave PAW DFT, on a free-standing monolayer that repeats only in its plane, with no symmetry and no vibrations. r²SCAN+rVV10 made 10 rough relaxations in a cell of 36 sites at one k-point, from different sites, and from the lowest neutral shapes among 120 relaxations in the learned potential PET-MAD and in another.", "no_result": "No interstitial was found, since from every start the neutral atom came out of the layer or displaced another. In the lowest of their ends: One Ni lies 0.35 Å beyond the sheet's outer plane of atoms, in line with a site of S on the sheet's far side along the normal, with 3 S at 2.16 Å and 3 Hf at 2.77 Å.", "run_times": ["r²SCAN+rVV10 single point (36 atoms): 14 s on 4 vCPUs (AMD EPYC).", "r²SCAN+rVV10 rough relaxations of the search, up to eight in turn, in the DFT code, 2 runs (37 atoms): 357 to 1,053 s each on 4 vCPUs (Intel Xeon).", "relaxations with a learned potential, and not DFT (37 atoms): 9 s on one shared H100.", "relaxations with the learned potential PET-MAD, and not DFT (37 atoms): 57 s on 16 vCPUs (Intel Xeon)."]}